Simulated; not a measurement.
{"material": "Fm-3m HfO₂(111) on R-3m KDyS₂(0001)", "family": "junctions of semiconductors and insulators", "design": {"substrate": "KDyS2", "film": "HfO2 Fm-3m", "fit": 1}, "method": "One abrupt interface between two stoichiometric slabs in vacuum, at 0 K, with the film strained to the substrate. Indices are on the axes of each space group's standard setting. Each crystal was relaxed beforehand in r²SCAN+rVV10 in VASP. The learned potential PET-MAD ranked its faces and endings, and with D3 chose the arrangement, and but for magnetic metals and some other magnets set the film's thinning and inner displacements and each slab's far face, which DFT holds as they are. r²SCAN+rVV10 in our DFT code (PAW, 480 eV, dipole correction) relaxed up to 6 Å on each side of the interface, and the same atoms of each slab alone, for up to three pairs of endings. The values are those of the pair with the highest work of separation less the cost of its two cuts, which is the potential's less what the bare slabs gain in DFT. Band edges are those of the unstrained bulk crystals in HSE06, plus any spin–orbit shift from r²SCAN in VASP, lined up by the atoms' potentials in each slab's middle, and followed to the interface along any field there.", "check_against_measurements": {"summary": "The valence offsets were compared with published measurements on 103 pairs, whatever face was measured, and the conduction offsets on 40, many of them derived from measured gaps. They were 0.91 and 0.93 eV off (root mean square). Half of the valence offsets were within 0.38 eV, but 19 missed by over 1 eV, and the worst by 3.9 eV. Sorted afterwards, those with a face that is said to be made neutral by a partly filled plane, or with a warning of a field, did no better than predicting no change, and those with a gap of over 6 eV were about 1.2 eV off. The work and the dipole are unchecked. About a fifth of the library was added after this comparison: most of its magnets, ordered alloys and semimetals, every crystal of over 24 atoms, and those with Pr, Nd or a noble gas.", "properties": {"valence offset": {"bar": "missed, with a mean error in a change of 0.92 eV, against a bar of 0.35 and 1.76 for predicting no change", "least_change_taken_as_resolved": "0.95 eV"}, "conduction offset": {"bar": "missed, with a mean error in a change of 0.70 eV, against a bar of 0.35 and 1.42 for predicting no change", "least_change_taken_as_resolved": "0.95 eV"}}}, "known_limit": "Where our DFT code holds a lanthanide's 4f shell in the core, it uses pslibrary's PAW files with an added f projector. That projector was set by agreement with VASP, so a repeat in VASP isn't wholly independent. Our DFT code often warns that a k-mesh, which is shifted off Γ, lacks the crystal's symmetry. For 107 bulk crystals with that warning, the HSE06 gaps were within 0.1 eV of VASP's. Its effect on the slabs is untested.", "warnings": ["The 4f electrons of Dy are held in the core, as for a trivalent atom, by pslibrary's PAW files with an added f projector that was set by agreement with VASP.", "Nothing tests how far the two crystals would react in time, or whether this interface could be grown. Other faces, endings or oxygen contents can give very different values."], "caution": "Some of these results are doubtful; see the notes after them.", "substrate": {"formula": "KDyS2", "space_group": "R-3m", "lattice_lengths_A": [4.018, 4.018, 21.822], "face": "(0001)", "cells_in_the_ending": 2, "outer_planes_before_relaxing": "K, S₂ at 2.2 Å", "on_the_relaxed_bare_face": "each element's outermost atom lies at a depth of 0.0 Å for K, 1.8 Å for S and 3.3 Å for Dy", "hse06_gap_eV": 3.16, "r2scan_rvv10_gap_without_spin_orbit_coupling_eV": 2.63, "spin_orbit_coupling_included": true, "bare_ionisation_energy_eV": 2.36, "bare_electron_affinity_eV": -0.8}, "film": {"formula": "HfO2", "space_group": "Fm-3m", "lattice_lengths_A": [5.038, 5.038, 5.038], "face": "(111)", "cells_in_the_ending": 1, "outer_planes_before_relaxing": "O, Hf at 0.7 Å, O at 1.5 Å, O at 2.9 Å", "on_the_relaxed_bare_face": "each element's outermost atom lies at a depth of 0.0 Å for O and 0.8 Å for Hf", "note": "The lattice lengths are the unstrained crystal's, and the bare levels the strained film's.", "hse06_gap_eV": 5.43, "r2scan_rvv10_gap_without_spin_orbit_coupling_eV": 4.29, "spin_orbit_coupling_included": true, "bare_ionisation_energy_eV": 8.0, "bare_electron_affinity_eV": 2.57}, "fit": "8 cells of HfO₂(111) on 6 of KDyS₂(0001), with [10-1] along [1-100], in 83.9 Å² and 240 atoms; the film is strained by −2.3% and −2.3% in the plane and +3.0% along its normal", "values": {"valence_offset_eV": -4.8, "conduction_offset_eV": -2.53, "work_of_separation_J_per_m2": 0.21, "shortest_distance_across_A": 2.87, "interface_dipole_eV": 0.83, "alignment": "staggered (type II), with the lower conduction edge in HfO₂ and the higher valence edge in KDyS₂"}, "standard_errors": {"valence_offset_eV": 0.2, "conduction_offset_eV": 0.2, "interface_dipole_eV": 0.2}, "definitions": {"valence_offset_eV": "The film's valence edge less the substrate's.", "conduction_offset_eV": "The film's conduction edge less the substrate's.", "work_of_separation_J_per_m2": "The energy to part the interface into two relaxed slabs, with the film still strained.", "shortest_distance_across_A": "The shortest distance between an atom of the substrate and one of the film.", "interface_dipole_eV": "How far joining raises the film's levels against the substrate's, from where a common vacuum level puts them.", "standard_errors": "Rough allowances for tied endings, a field in a slab, charge in r²SCAN's bands or a semimetal's gap on the k-mesh. They aren't statistical, and leave out the method's own error."}, "search": ["the learned potential PET-MAD, with D3's dispersion, relaxed 32 placings, and has a work of separation of 0.63 J/m² for this one", "KDyS₂(0001) is made neutral by a partly filled outer plane, and ends, before relaxing and in 2 cells of its face, in K, S₂ at 2.2 Å", "HfO₂ ends, before relaxing and in one cell of its face, in O, Hf at 0.7 Å, O at 1.5 Å, O at 2.9 Å", "the potential has no spin, and was given Y in place of Dy"], "other_endings": [], "bonding": "shortest distance across 2.87 Å (O–K, the film's atom first); contacts within 1.17 times their covalent radii and 0.7 Å of both atoms' shortest: O–K 3.6 per nm² at 2.87–2.98 Å", "structure": {"cell_A": [[-6.028, -3.48, 0.0], [6.028, -10.44, 0.0], [0.0, 0.0, 57.6]], "symbols": "K S S Dy Dy S S K K S S Dy Dy S S K K S S Dy Dy S S K K S S Dy Dy S S K K S S Dy Dy S S K K S S Dy Dy S S K K S S Dy Dy S S K K S S Dy Dy S S K K S S Dy Dy S S K O Hf O O Hf O O Hf O O Hf O O Hf O O Hf O O Hf O O Hf O O Hf O O Hf O O Hf O O Hf O O Hf O O Hf O O Hf O O Hf O O Hf O O Hf O O Hf O O Hf O O Hf O O Hf O O Hf O O Hf O O Hf O O Hf O O Hf O O Hf O O Hf O O Hf O O Hf O O Hf O O Hf O O Hf O O Hf O O Hf O O Hf O O Hf O O Hf O O Hf O O Hf O O Hf O O Hf O O Hf O O Hf O O Hf O O Hf O O Hf O O Hf O O Hf O O Hf O O Hf O O Hf O O Hf O O Hf O O Hf O", "substrate_atoms": 72, "positions_from_the_learned_potential_A": [[-0.03, -6.98, 7.04], [-2.01, -8.12, 8.92], [-0.01, -4.64, 8.88], [2.02, -5.79, 10.36], [-2.03, -5.81, 10.41], [0.01, -6.95, 11.88], [1.99, -3.49, 11.88], [0.0, -4.64, 14.01], [-2.01, -8.12, 14.01], [-2.01, -5.8, 16.16], [2.01, -5.8, 16.16], [2.01, -3.48, 17.65], [0.0, -6.96, 17.65], [0.0, -4.64, 19.13], [-2.01, -8.12, 19.13], [2.01, -5.8, 21.28], [-2.01, -5.8, 21.28], [-0.02, -6.97, 23.33], [-4.01, -6.95, 23.34], [-2.03, -8.13, 24.91], [0.01, -4.63, 24.86], [1.99, -5.81, 26.3], [-2.0, -5.79, 26.32], [-0.03, -6.96, 28.31], [-2.04, -3.5, 7.04], [-4.01, -4.64, 8.92], [4.01, -11.6, 8.88], [0.01, -2.31, 10.36], [1.99, -12.77, 10.41], [-1.99, -3.47, 11.88], [6.01, -10.45, 11.88], [-2.01, -1.16, 14.01], [-4.02, -4.64, 14.01], [-4.02, -2.32, 16.16], [-0.0, -2.32, 16.16], [-0.0, -0.0, 17.65], [-2.01, -3.48, 17.65], [-2.01, -1.16, 19.13], [-4.02, -4.64, 19.13], [0.0, -2.32, 21.28], [-4.02, -2.32, 21.28], [-2.03, -3.48, 23.33], [0.01, -13.91, 23.34], [-4.04, -4.65, 24.92], [-2.0, -1.15, 24.87], [-0.01, -2.33, 26.31], [2.03, -12.74, 26.35], [-1.97, -3.48, 28.35], [1.98, -10.46, 7.04], [0.0, -11.6, 8.92], [2.0, -8.12, 8.88], [4.03, -9.27, 10.36], [-0.02, -9.29, 10.41], [2.02, -10.43, 11.88], [4.0, -6.97, 11.88], [2.01, -8.12, 14.01], [0.0, -11.6, 14.01], [0.0, -9.28, 16.16], [4.02, -9.28, 16.16], [4.02, -6.96, 17.65], [2.01, -10.44, 17.65], [2.01, -8.12, 19.13], [0.0, -11.6, 19.13], [4.02, -9.28, 21.28], [0.0, -9.28, 21.28], [1.99, -10.45, 23.33], [-1.99, -10.43, 23.34], [-0.02, -11.61, 24.92], [2.02, -8.11, 24.86], [4.0, -9.28, 26.3], [0.01, -9.27, 26.33], [2.02, -10.39, 28.33], [-4.21, -5.7, 50.56], [-3.21, -7.45, 49.72], [0.81, -3.96, 48.95], [-3.21, -7.44, 47.54], [0.81, -3.96, 46.76], [-4.21, -5.7, 45.99], [0.81, -3.96, 44.53], [-4.21, -5.7, 43.76], [-3.21, -7.44, 42.99], [-4.21, -5.7, 41.53], [-3.21, -7.44, 40.76], [0.81, -3.96, 39.99], [-3.21, -7.44, 38.53], [0.81, -3.96, 37.77], [-4.21, -5.7, 37.0], [0.81, -3.96, 35.52], [-4.21, -5.71, 34.79], [-3.21, -7.45, 33.97], [-4.2, -5.72, 32.54], [-3.2, -7.46, 31.81], [0.78, -3.96, 30.92], [1.82, -12.66, 50.56], [-3.21, -3.96, 49.72], [-5.22, -3.96, 48.95], [-3.21, -3.96, 47.54], [-5.22, -3.96, 46.76], [1.81, -12.66, 45.99], [-5.22, -3.96, 44.53], [1.81, -12.66, 43.76], [-3.21, -3.96, 42.99], [1.81, -12.66, 41.53], [-3.21, -3.96, 40.76], [-5.22, -3.96, 39.99], [-3.21, -3.96, 38.53], [-5.22, -3.96, 37.77], [1.81, -12.66, 37.0], [-5.22, -3.96, 35.52], [1.81, -12.66, 34.79], [-3.22, -3.96, 33.98], [1.81, -12.66, 32.55], [-3.22, -3.97, 31.85], [-5.21, -3.96, 30.94], [-1.2, -3.96, 50.56], [-0.2, -5.7, 49.72], [-2.2, -5.7, 48.95], [-0.19, -5.7, 47.54], [-2.21, -5.7, 46.76], [-1.2, -3.96, 45.99], [-2.2, -5.7, 44.53], [-1.2, -3.96, 43.76], [-0.2, -5.7, 42.99], [-1.2, -3.96, 41.53], [-0.2, -5.7, 40.76], [-2.2, -5.7, 39.99], [-0.2, -5.7, 38.53], [-2.2, -5.7, 37.77], [-1.2, -3.96, 37.0], [-2.2, -5.7, 35.51], [-1.2, -3.96, 34.79], [-0.19, -5.7, 33.98], [-1.21, -3.95, 32.57], [-0.21, -5.68, 31.86], [-2.17, -5.68, 30.9], [4.83, -10.92, 50.56], [-0.2, -2.22, 49.72], [-2.2, -2.22, 48.95], [-0.19, -2.22, 47.54], [-2.21, -2.22, 46.76], [4.83, -10.92, 45.99], [-2.2, -2.22, 44.53], [4.83, -10.92, 43.76], [-0.2, -2.22, 42.99], [4.83, -10.92, 41.53], [-0.2, -2.22, 40.76], [-2.2, -2.22, 39.99], [-0.2, -2.22, 38.53], [-2.2, -2.22, 37.77], [4.83, -10.92, 37.0], [-2.2, -2.22, 35.51], [4.83, -10.92, 34.79], [-0.18, -2.22, 33.97], [4.83, -10.93, 32.54], [-0.18, -2.22, 31.82], [-2.2, -2.24, 30.9], [-1.2, -10.92, 50.56], [-0.2, -12.67, 49.72], [3.82, -9.18, 48.95], [-0.19, -12.66, 47.54], [3.82, -9.18, 46.76], [-1.2, -10.92, 45.99], [3.82, -9.18, 44.53], [-1.2, -10.92, 43.76], [-0.2, -12.66, 42.99], [-1.2, -10.92, 41.53], [-0.2, -12.66, 40.76], [3.82, -9.18, 39.99], [-0.2, -12.66, 38.53], [3.82, -9.18, 37.77], [-1.2, -10.92, 37.0], [3.82, -9.18, 35.51], [-1.2, -10.93, 34.79], [-0.2, -12.67, 33.97], [-1.19, -10.94, 32.53], [-0.2, -12.68, 31.81], [3.8, -9.2, 30.92], [-1.2, -7.44, 50.56], [-0.2, -9.19, 49.72], [-2.2, -9.18, 48.95], [-0.19, -9.18, 47.54], [-2.21, -9.18, 46.76], [-1.2, -7.44, 45.99], [-2.2, -9.18, 44.53], [-1.2, -7.44, 43.76], [-0.2, -9.18, 42.99], [-1.2, -7.44, 41.53], [-0.2, -9.18, 40.76], [-2.2, -9.18, 39.99], [-0.2, -9.18, 38.53], [-2.2, -9.18, 37.77], [-1.2, -7.44, 37.0], [-2.2, -9.18, 35.52], [-1.2, -7.45, 34.79], [-0.21, -9.19, 33.97], [-1.2, -7.43, 32.55], [-0.21, -9.18, 31.83], [-2.19, -9.17, 30.93], [1.82, -9.18, 50.56], [2.82, -10.93, 49.72], [0.81, -10.92, 48.95], [2.82, -10.92, 47.54], [0.81, -10.92, 46.76], [1.81, -9.18, 45.99], [0.81, -10.92, 44.53], [1.81, -9.18, 43.76], [2.82, -10.92, 42.99], [1.81, -9.18, 41.53], [2.82, -10.92, 40.76], [0.81, -10.92, 39.99], [2.82, -10.92, 38.53], [0.81, -10.92, 37.77], [1.81, -9.18, 37.0], [0.81, -10.92, 35.51], [1.81, -9.18, 34.79], [2.82, -10.92, 33.98], [1.81, -9.18, 32.56], [2.82, -10.92, 31.86], [0.84, -10.91, 30.9], [1.82, -5.7, 50.56], [2.82, -7.45, 49.72], [0.81, -7.44, 48.95], [2.82, -7.44, 47.54], [0.81, -7.44, 46.76], [1.81, -5.7, 45.99], [0.81, -7.44, 44.53], [1.81, -5.7, 43.76], [2.82, -7.44, 42.99], [1.81, -5.7, 41.53], [2.82, -7.44, 40.76], [0.81, -7.44, 39.99], [2.82, -7.44, 38.53], [0.81, -7.44, 37.77], [1.81, -5.7, 37.0], [0.81, -7.45, 35.51], [1.82, -5.7, 34.79], [2.83, -7.43, 33.97], [1.81, -5.71, 32.53], [2.82, -7.45, 31.82], [0.8, -7.46, 30.89]], "relaxed_positions_A": [[-0.03, -6.98, 7.04], [-2.01, -8.12, 8.92], [-0.01, -4.64, 8.88], [2.02, -5.79, 10.36], [-2.03, -5.81, 10.41], [0.01, -6.95, 11.88], [1.99, -3.49, 11.88], [0.0, -4.64, 14.01], [-2.01, -8.12, 14.01], [-2.01, -5.8, 16.16], [2.01, -5.8, 16.16], [2.01, -3.48, 17.65], [0.0, -6.96, 17.65], [0.0, -4.64, 19.13], [-2.01, -8.12, 19.13], [2.01, -5.8, 21.28], [-2.01, -5.8, 21.28], [-0.01, -6.97, 23.43], [-4.01, -6.95, 23.43], [-2.03, -8.13, 24.93], [0.02, -4.63, 24.9], [2.01, -5.8, 26.38], [-2.01, -5.8, 26.39], [-0.0, -6.96, 28.22], [-2.04, -3.5, 7.04], [-4.01, -4.64, 8.92], [4.01, -11.6, 8.88], [0.01, -2.31, 10.36], [1.99, -12.77, 10.41], [-1.99, -3.47, 11.88], [6.01, -10.45, 11.88], [-2.01, -1.16, 14.01], [-4.02, -4.64, 14.01], [-4.02, -2.32, 16.16], [0.0, -2.32, 16.16], [0.0, 0.0, 17.65], [-2.01, -3.48, 17.65], [-2.01, -1.16, 19.13], [-4.02, -4.64, 19.13], [0.0, -2.32, 21.28], [-4.02, -2.32, 21.28], [-2.02, -3.48, 23.43], [0.01, -13.91, 23.43], [-4.04, -4.65, 24.94], [-1.99, -1.15, 24.91], [0.0, -2.32, 26.39], [2.02, -12.76, 26.41], [-1.97, -3.48, 28.24], [1.98, -10.46, 7.04], [0.0, -11.6, 8.92], [2.0, -8.12, 8.88], [4.03, -9.27, 10.36], [-0.02, -9.29, 10.41], [2.02, -10.43, 11.88], [4.0, -6.97, 11.88], [2.01, -8.12, 14.01], [0.0, -11.6, 14.01], [0.0, -9.28, 16.16], [4.02, -9.28, 16.16], [4.02, -6.96, 17.65], [2.01, -10.44, 17.65], [2.01, -8.12, 19.13], [0.0, -11.6, 19.13], [4.02, -9.28, 21.28], [0.0, -9.28, 21.28], [2.0, -10.45, 23.43], [-2.0, -10.44, 23.43], [-0.02, -11.62, 24.94], [2.03, -8.11, 24.9], [4.02, -9.28, 26.38], [0.0, -9.28, 26.4], [2.02, -10.42, 28.24], [-4.21, -5.7, 50.56], [-3.21, -7.45, 49.72], [0.81, -3.96, 48.95], [-3.21, -7.44, 47.54], [0.81, -3.96, 46.76], [-4.21, -5.7, 45.99], [0.81, -3.96, 44.52], [-4.22, -5.7, 43.76], [-3.21, -7.44, 42.99], [-4.22, -5.7, 41.53], [-3.21, -7.44, 40.76], [0.81, -3.96, 39.99], [-3.21, -7.44, 38.53], [0.81, -3.96, 37.76], [-4.22, -5.7, 37.0], [0.81, -3.96, 35.52], [-4.22, -5.71, 34.76], [-3.21, -7.45, 33.97], [-4.2, -5.71, 32.55], [-3.21, -7.45, 31.76], [0.78, -3.96, 30.95], [1.81, -12.66, 50.56], [-3.21, -3.97, 49.72], [-5.22, -3.96, 48.95], [-3.21, -3.96, 47.54], [-5.22, -3.96, 46.76], [1.81, -12.66, 45.99], [-5.22, -3.96, 44.52], [1.81, -12.66, 43.76], [-3.21, -3.96, 42.99], [1.81, -12.66, 41.53], [-3.21, -3.96, 40.76], [-5.22, -3.96, 39.99], [-3.21, -3.96, 38.53], [-5.22, -3.96, 37.76], [1.81, -12.66, 37.0], [-5.22, -3.96, 35.53], [1.81, -12.66, 34.76], [-3.22, -3.96, 33.98], [1.81, -12.65, 32.56], [-3.22, -3.97, 31.81], [-5.21, -3.96, 30.97], [-1.2, -3.96, 50.56], [-0.2, -5.71, 49.72], [-2.2, -5.7, 48.95], [-0.2, -5.7, 47.54], [-2.21, -5.7, 46.76], [-1.2, -3.96, 45.99], [-2.21, -5.7, 44.52], [-1.2, -3.96, 43.76], [-0.2, -5.7, 42.99], [-1.2, -3.96, 41.53], [-0.2, -5.7, 40.76], [-2.21, -5.7, 39.99], [-0.2, -5.7, 38.53], [-2.21, -5.7, 37.76], [-1.2, -3.96, 37.0], [-2.21, -5.7, 35.52], [-1.2, -3.96, 34.76], [-0.19, -5.7, 33.98], [-1.21, -3.96, 32.58], [-0.2, -5.68, 31.83], [-2.19, -5.68, 30.93], [4.83, -10.92, 50.56], [-0.2, -2.23, 49.72], [-2.2, -2.22, 48.95], [-0.2, -2.22, 47.54], [-2.21, -2.22, 46.76], [4.83, -10.92, 45.99], [-2.21, -2.22, 44.52], [4.83, -10.92, 43.76], [-0.2, -2.22, 42.99], [4.83, -10.92, 41.53], [-0.2, -2.22, 40.76], [-2.21, -2.22, 39.99], [-0.2, -2.22, 38.53], [-2.21, -2.22, 37.76], [4.83, -10.92, 37.0], [-2.2, -2.22, 35.52], [4.83, -10.92, 34.76], [-0.19, -2.21, 33.97], [4.82, -10.92, 32.55], [-0.19, -2.22, 31.78], [-2.2, -2.24, 30.93], [-1.2, -10.92, 50.56], [-0.2, -12.67, 49.72], [3.82, -9.18, 48.95], [-0.2, -12.66, 47.54], [3.82, -9.18, 46.76], [-1.2, -10.92, 45.99], [3.82, -9.18, 44.52], [-1.2, -10.92, 43.76], [-0.2, -12.66, 42.99], [-1.2, -10.92, 41.53], [-0.2, -12.66, 40.76], [3.82, -9.18, 39.99], [-0.2, -12.66, 38.53], [3.82, -9.18, 37.76], [-1.2, -10.92, 37.0], [3.82, -9.18, 35.52], [-1.2, -10.93, 34.75], [-0.2, -12.67, 33.97], [-1.19, -10.94, 32.54], [-0.2, -12.67, 31.76], [3.8, -9.19, 30.95], [-1.2, -7.44, 50.56], [-0.2, -9.19, 49.72], [-2.2, -9.18, 48.95], [-0.2, -9.18, 47.54], [-2.21, -9.18, 46.76], [-1.2, -7.44, 45.99], [-2.21, -9.18, 44.52], [-1.2, -7.44, 43.76], [-0.2, -9.18, 42.99], [-1.2, -7.44, 41.53], [-0.2, -9.18, 40.76], [-2.21, -9.18, 39.99], [-0.2, -9.18, 38.53], [-2.21, -9.18, 37.76], [-1.2, -7.44, 37.0], [-2.2, -9.18, 35.53], [-1.21, -7.44, 34.75], [-0.21, -9.18, 33.97], [-1.2, -7.43, 32.56], [-0.2, -9.18, 31.79], [-2.2, -9.18, 30.97], [1.81, -9.18, 50.56], [2.82, -10.93, 49.72], [0.81, -10.92, 48.95], [2.82, -10.92, 47.54], [0.81, -10.92, 46.76], [1.81, -9.18, 45.99], [0.81, -10.92, 44.52], [1.81, -9.18, 43.76], [2.82, -10.92, 42.99], [1.81, -9.18, 41.53], [2.82, -10.92, 40.76], [0.81, -10.92, 39.99], [2.82, -10.92, 38.53], [0.81, -10.92, 37.76], [1.81, -9.18, 37.0], [0.81, -10.92, 35.52], [1.81, -9.18, 34.76], [2.82, -10.92, 33.98], [1.81, -9.18, 32.57], [2.82, -10.92, 31.83], [0.83, -10.91, 30.93], [1.81, -5.7, 50.56], [2.82, -7.45, 49.72], [0.81, -7.44, 48.95], [2.82, -7.44, 47.54], [0.81, -7.44, 46.76], [1.81, -5.7, 45.99], [0.81, -7.44, 44.52], [1.81, -5.7, 43.76], [2.82, -7.44, 42.99], [1.81, -5.7, 41.53], [2.82, -7.44, 40.76], [0.81, -7.44, 39.99], [2.82, -7.44, 38.53], [0.81, -7.44, 37.76], [1.81, -5.7, 37.0], [0.81, -7.45, 35.52], [1.82, -5.7, 34.75], [2.82, -7.44, 33.96], [1.81, -5.71, 32.54], [2.82, -7.44, 31.77], [0.8, -7.45, 30.92]], "largest_force_eV_per_A": 0.07}, "notes_on_the_results": {"warnings": ["KDyS₂'s bare levels, and so the dipole, are those of its partly filled plane, and may be far from a real surface's. So may the line-up, where the crystals hardly bond.", "In r²SCAN's narrower gaps the two crystals' bands overlap, so charge that passes between them may make the offsets too small."]}, "run_times": ["structure search with the learned potential PET-MAD and D3 (240 atoms): 601 s on 16 vCPUs (AMD EPYC).", "r²SCAN+rVV10 potentials and edges of a bulk crystal in our DFT code, 2 runs (3 to 4 atoms): 7 s each on 16 vCPUs (AMD EPYC, Intel Xeon).", "HSE06 band edges of a bulk crystal in our DFT code (4 atoms): 57 s on 16 vCPUs (AMD EPYC).", "HSE06 band edges of a bulk crystal in our DFT code (3 atoms): 8 s on 16 vCPUs (Intel Xeon).", "r²SCAN+rVV10 relaxation of a slab in our DFT code, 3 runs (72 to 240 atoms): 55 to 2,102 s each on 16 vCPUs (Intel Xeon).", "r²SCAN+rVV10 single point of a slab in our DFT code, 3 runs (72 to 240 atoms): 62 to 1,104 s each on 16 vCPUs (Intel Xeon)."]}